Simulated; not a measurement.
{"series": "Paramagnetic pairs with In on a site of Si in silicon, at the charge -1", "what_changes": "its partner (a small v is a vacancy)", "about": "These values are gathered from the members' own records, and the series may have further members that aren't given here. A pair of members is compared in the methods that have both. The methods disagree on it if two put it in opposite orders, each by more than any stated margin, and it's otherwise too close to tell if one is within that margin. Signs are counted likewise. A percentage is null where the mean size is within the margin. Agreement between methods doesn't show that they're right.", "quantities": [{"quantity": "the principal hyperfine coupling of ²⁹Si, for the shell and along the axis where it's largest in HSE06, in MHz", "methods_and_checks": ["These are calculated by DFT in VASP, in HSE06, a dielectric-dependent PBE0, r²SCAN and PBEsol, all at HSE06's static structure, with no spin–orbit coupling. Even in the hybrids, a small isotropic part can be off by tens of per cent or more for that reason, as each record's tests on radicals show. Each cell has one k-point. For the same spin density a coupling goes as 1/S. Against measured couplings, HSE06's median error in size was 7% for nuclei other than transition-metal guests' own, which passed our check, and 39% for those, which missed it: d³ and d⁵ ions were too small, and the d⁷ and d⁸ ions of Co, Ni and Cu too large."], "members": [{"member": "Al_Si, S = 1/2", "note": "In PBEsol this coupling differs between the one k-point and a mesh by 12% of the larger.", "HSE06": -27.1, "DD-PBE0": -26.2, "r²SCAN": -30.2, "PBEsol": -25.5}, {"member": "Au_Si, S = 1/2", "note": "its own record has a further note. The energy changes little in HSE06 as the spin is shared otherwise among its atoms, so a real centre may share it otherwise, or show an average.", "HSE06": -222.0, "DD-PBE0": -194.0, "r²SCAN": -214.0, "PBEsol": -160.0}, {"member": "B_Si, S = 1/2", "note": "In PBEsol this coupling differs between the one k-point and a mesh by 12% of the larger.", "HSE06": -45.7, "DD-PBE0": -39.8, "r²SCAN": -47.4, "PBEsol": -34.9}, {"member": "Ga_Si, S = 1/2", "note": "In PBEsol this coupling differs between the one k-point and a mesh by 10% of the larger.", "HSE06": -32.2, "DD-PBE0": -30.9, "r²SCAN": -35.0, "PBEsol": -29.9}, {"member": "In_Si, S = 1/2", "note": "In PBEsol this coupling differs between the one k-point and a mesh by 27% of the larger.", "HSE06": -24.4, "DD-PBE0": -23.1, "r²SCAN": -25.8, "PBEsol": -19.4}, {"member": "v_Si, S = 1", "HSE06": -119.0, "DD-PBE0": -106.0, "r²SCAN": -118.0, "PBEsol": -94.2}], "agreement": {"margin": 1.0, "all methods": {"on_each_member's_sign": {"agree": 6, "disagree": 0}, "on_each_pair's_order": {"agree": 15, "disagree": 0}}, "DD-PBE0 against HSE06": {"on_each_member's_sign": {"agree": 6, "disagree": 0}, "on_each_pair's_order": {"agree": 15, "disagree": 0}, "mean_difference": 8.4, "mean_absolute_difference_as_percent_of_the_mean_size": 10.7, "mean_absolute_difference_in_changes_between_members_as_percent_of_their_mean_size": 13.7}, "r²SCAN against HSE06": {"on_each_member's_sign": {"agree": 6, "disagree": 0}, "on_each_pair's_order": {"agree": 15, "disagree": 0}, "mean_difference": 0.0, "mean_absolute_difference_as_percent_of_the_mean_size": 3.8, "mean_absolute_difference_in_changes_between_members_as_percent_of_their_mean_size": 5.3}, "PBEsol against HSE06": {"on_each_member's_sign": {"agree": 6, "disagree": 0}, "on_each_pair's_order": {"agree": 15, "disagree": 0}, "mean_difference": 17.8, "mean_absolute_difference_as_percent_of_the_mean_size": 22.6, "mean_absolute_difference_in_changes_between_members_as_percent_of_their_mean_size": 29.4}}}]}